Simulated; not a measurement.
{"formula": "Zr2GaP", "space_group": "Cmcm", "property": "Bader charges", "method": {"name": "r²SCAN, with Bader's analysis of the density", "program": "our DFT code", "known_error": "In our tests on over 100 crystals, our DFT code's and VASP's mean charges of an element differed by 0.01 e in the median, and by about 0.3 e at most, in perchlorates, where our DFT code's match a calculation with all the electrons."}, "notes": ["Sites are numbered by element in the order of the structure's list, and are given only where an element's atoms differ by 0.05 e or more.", "A Bader charge is not an oxidation state: in a salt it's usually smaller, and in an alloy it also counts how the atoms share the space.", "Our own script averages the atoms' charges, and gives any maximum of the density on a bond between two like atoms of a non-metal or metalloid to those atoms.", "Electrons between the atoms, as in an electride, count as an atom's unless the density has a maximum there."], "values": {"mean_charges_e": {"Zr": 1.55, "Ga": -1.28, "P": -1.82}, "charges_of_unlike_sites_e": {"Zr1": 1.42, "Zr2": 1.68}, "mean_basin_volumes_Å3": {"Zr": 14.9, "Ga": 21.6, "P": 24.4}}, "structure": {"cell": {"a": 3.856, "b": 20.653, "c": 3.808}, "sites": [["Zr", "4c", 0, 0.0673, 0.25], ["Zr", "4c", 0, 0.3131, 0.25], ["Ga", "4c", 0, 0.4569, 0.25], ["P", "4c", 0, 0.1892, 0.25]], "relaxed_in": "r²SCAN", "starting_structure": "a guess, made by putting other elements into another crystal's structure, and relaxing or resizing it with learned potentials"}, "ground_state": {"method": "r²SCAN", "program": "our DFT code", "energy_above_hull_meV_per_atom": 0, "magnetic_order": "none"}, "run_times": {"this_property": ["Our DFT code, r²SCAN single point with Bader charges (8 atoms, 640 k-points): 31 s on 4 vCPUs (AMD EPYC)."]}}